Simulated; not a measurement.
{"reaction": "MoO2F2 + SiH2Cl2 → MoO2ClF + SiH2ClF", "what": "Exchange of ligands in the gas: F on Mo changes places with Cl on the Si of SiH2Cl2.", "about": "One reaction of two uncharged molecules in the gas. The first is a precursor for atomic layer or chemical vapour deposition, a fragment of one or the product of its earlier exchanges, and the other a co-reactant, etchant, by-product or radical that it may meet. Such reactions run where doses overlap, and are only analogues of those on a surface. The reaction was listed by rule, so the same pair may react faster in another way, and its molecules may never have been made. Each is taken as a monomer, though some, such as BH3 and many of Al's, dimerise. Formulas show which atoms are joined, and no multiple bonds.", "method": {"program": "PySCF 2.15.1, in Gaussian basis sets with density fitting. Elements beyond Kr have scalar-relativistic core potentials, and lighter ones no relativity.", "search": "The learned potential OrbMol-v2 searched each molecule's shapes, conformers and spins. It sought the path from random guesses with the bonds half made, and by drawing the free molecules together, and followed each saddle down on both sides. Isomers of one complex are taken to interconvert freely.", "structures": "The lowest few forms of each molecule and the lowest path's saddles were relaxed in ωB97X-D3(BJ), in def2-TZVP with def2-SVP on C and H. So were that path's intermediates, and the reactants' complex and the deepest one where the potential binds them by over 34 kJ/mol, in one whole spin. That functional also gave the harmonic vibrations (by finite differences), the dipoles, the Mayer bond orders and the Hirshfeld charges, whose free atoms are spherical, spin-restricted Hartree–Fock ones.", "energies": "Single points on those structures in def2-TZVPD, with no counterpoise correction. ωB97M-V is the main method, and each molecule has the spin that is lowest in it. Open shells are unrestricted, and so is a singlet saddle, pair's complex or molecule with a partly filled d shell, where ωB97X-D3(BJ) finds that lower. Those states were tested for stability only in that functional, from which the others start. The d⁰ molecules of Cr, Ru and Os were tested too, unless a doubt says otherwise, but are taken as open shells only where all four functionals prefer that by 8 kJ/mol or more, since exact exchange favours it. Other singlet molecules are restricted and untested. r²SCAN has no exact exchange, and usually puts barriers too low. Spin–orbit coupling is left out, but for the levels of free O, OH and halogen atoms, which are from separate first-order PBE0 runs in our DFT code.", "CCSD(T)": "On restricted Hartree–Fock orbitals with a frozen core, in def2-TZVPP, plus MP2's change on going to def2-QZVPP. It isn't extrapolated to a complete basis. Transition metals' outer s and p shells, and the d shells of Ga to Br and In to I, are correlated in these valence bases with no counterpoise correction, which overbinds their saddles and complexes (by up to 26 kJ/mol, or 39%, in a few tests in MP2).", "thermal_terms": "Ideal gases at 1 bar, of rigid rotors with unscaled harmonic vibrations, each in one conformer. The entropy of modes under about 100 cm⁻¹ is damped by Grimme's formula. All the methods share these terms.", "rates": "Transition-state theory from the free reactants over each saddle, with Eckart's tunnelling. That is in series with their meeting, as hard spheres 5 Å across, and with the products' parting, by detailed balance with such a meeting (or for a single product, with its falling apart at kT/h). They're forward rates, in the limit of high pressure, with any complex in a steady state. An error of 10 kJ/mol changes one eightfold at 300 °C. The shared entropies' error can be tenfold too, and isn't in the spread."}, "known_errors": ["Against measurements on small molecules, ωB97M-V missed three of our five marks. Its reaction enthalpies are off by 7 kJ/mol on average (8%) in 27 cases with no transition metal, which passed, and by 20 (24%) in 14 with one, which missed. Its 16 rates of abstraction are off threefold on average, which passed. Its 12 other rates are off twentyfold, and their changes between like cases by 106%, which missed. The worst are its only two of transition metals: Ti(NMe2)4 with NH3 is ten million times too slow, for no known reason, and Fe(CO)4 with H2, which changes spin, 20,000 times too fast. Its 20 activation energies are off by 7 kJ/mol (42%), which missed. In that order CCSD(T), which lacks that Ti case, is off by 6%, 16%, elevenfold, eightfold and 21%. Four more cases have no calculated rate. Nearly all the rates are of silanes and germanes, and none is of Mo, W, Ru, Rh or Ir, nor of an exchange between centres, a silylation, an addition to an oxo or a transfer of O.", "In 47 random cases with a rate, most of them small, a separate search from other random starts gave one over ten times higher in 1 (2%), by 300,000 times, and over ten times lower in 2.", "DFT refines only the potential's lowest saddle for a stage, unless that fails. "], "molecules": {"MoO2F2": {"spin": "singlet", "reacting_bonds": ["Mo–F 1.84 Å, order 0.82"], "charges_e": ["Mo +1.10"], "dipole_D": 0.82, "symmetry_number": 2}, "SiH2Cl2": {"spin": "singlet", "reacting_bonds": ["Si–Cl 2.04 Å, order 1.18"], "charges_e": ["Si +0.35"], "dipole_D": 1.23, "symmetry_number": 2}, "MoO2ClF": {"spin": "singlet", "reacting_bonds": ["Mo–Cl 2.24 Å, order 0.99"], "charges_e": ["Mo +0.99"], "dipole_D": 0.95, "symmetry_number": 1}, "SiH2ClF": {"spin": "singlet", "reacting_bonds": ["Si–F 1.59 Å, order 1.11"], "charges_e": ["Si +0.44"], "dipole_D": 1.38, "symmetry_number": 1}}, "reaction_enthalpy_at_298_K_kJ_mol": {"ωB97M-V": -42.0, "PW6B95-D3(BJ)": -46.3, "PBE0-D3(BJ)": -42.0, "r²SCAN-D4": -43.0, "CCSD(T)": -54.6, "range": "12.6 kJ/mol, 28% of their mean size", "signs": "agree"}, "of_which_zero_point_kJ_mol": 0.8, "reaction_entropy_at_298_K_J_mol_K": 11.0, "ωB97M-V_reaction_free_energy_at_1_bar_kJ_mol": {"100 °C": -46.1, "200 °C": -47.1, "300 °C": -48.1, "400 °C": -49.1}, "paths": [{"whole_spin": "singlet", "tries": 192, "path": "The lowest found. A lower one may exist.", "stages": [{"saddle_between": "the reactants' complex and the products' complex, by descents in DFT", "imaginary_mode_cm-1": "156i", "enthalpy_over_the_free_reactants_at_298_K_kJ_mol": {"ωB97M-V": 45.2, "PW6B95-D3(BJ)": 41.5, "PBE0-D3(BJ)": 47.2, "r²SCAN-D4": 45.3, "CCSD(T)": 38.2, "range": "9.0 kJ/mol, 21% of their mean size", "signs": "agree"}, "of_which_zero_point_kJ_mol": 3.5, "entropy_at_298_K_J_mol_K": -170.7, "parting": ["Mo–F 2.17 Å, order 0.28", "Si–Cl 2.38 Å, order 0.56"], "forming": ["Mo–Cl 2.41 Å, order 0.67", "Si–F 1.79 Å, order 0.62"], "charge_on_the_first_reactants_atoms_e": -0.02, "structure_Å": "Mo 0.00 0.00 0.00; F 0.11 -0.19 -1.83; F -2.10 -0.07 -0.52; O 0.26 -1.47 0.71; O 1.34 0.92 0.35; Cl -1.34 1.18 1.62; Si -3.35 0.26 0.72; H -3.30 -1.08 1.31; H -4.26 0.56 -0.39; Cl -4.33 1.43 2.15"}]}], "rates": {"°C": [100, 200, 300, 400], "log10_rate_constant_cm3_per_molecule_and_s": {"ωB97M-V": [-21.7, -20.3, -19.3, -18.6], "PW6B95-D3(BJ)": [-21.2, -19.9, -19.0, -18.3], "PBE0-D3(BJ)": [-22.0, -20.5, -19.5, -18.8], "r²SCAN-D4": [-21.7, -20.3, -19.3, -18.6], "CCSD(T)": [-20.8, -19.5, -18.7, -18.1], "range": [1.2, 1.0, 0.8, 0.7]}, "ωB97M-V_log10_chance_per_collision": [-12.2, -10.8, -9.8, -9.2], "ωB97M-V_limited_at_300_°C_by": "a saddle", "ωB97M-V_tunnelling_factor_at_the_highest_saddle": [1.0, 1.0, 1.0, 1.0]}, "run_times": ["search over shapes, conformers and spins, with the learned potential OrbMol-v2, 4 runs (5 atoms): 13 to 23 s each on 4 vCPUs (AMD EPYC, Intel Xeon).", "ωB97X-D3(BJ) relaxations and vibrations, and single points in four functionals, in PySCF, 2 runs (5 atoms): 117 to 132 s each on 8 vCPUs (AMD EPYC).", "ωB97X-D3(BJ) relaxations and vibrations, and single points in four functionals, in PySCF, 2 runs (5 atoms): 51 to 66 s each on 4 vCPUs (AMD EPYC).", "search for a reaction's path, with the learned potential OrbMol-v2, 2 runs (10 atoms): 185 to 444 s each on 16 vCPUs (AMD EPYC).", "ωB97X-D3(BJ) saddle search and vibrations, and single points in four functionals, in PySCF (10 atoms): 2,330 s on 8 vCPUs (AMD EPYC).", "CCSD(T) in a triple-zeta basis, and MP2 in that and a quadruple-zeta one, in PySCF (10 atoms): 2,530 s on 16 vCPUs (AMD EPYC).", "CCSD(T) in a triple-zeta basis, and MP2 in that and a quadruple-zeta one, in PySCF, 2 runs (5 atoms): 209 to 257 s each on 8 vCPUs (AMD EPYC).", "CCSD(T) in a triple-zeta basis, and MP2 in that and a quadruple-zeta one, in PySCF, 2 runs (5 atoms): 50 to 63 s each on 4 vCPUs (AMD EPYC)."]}